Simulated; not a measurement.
{"formula": "Ga4B6O15", "space_group": "R3", "property": "Raman spectrum", "method": {"name": "harmonic modes at Γ, from force constants, Born charges and Raman tensors by perturbation theory in r²SCAN, with Placzek's formula for a powder's areas at 532 nm and 300 K, off resonance", "program": "The DFT code, with our own scripts for the modes, their symmetries and their areas", "known_error": "In our tests on 40 insulators, half of 110 measured Raman lines were met within 1.4%, and nine in ten within 7%; the line of largest area was the one that is measured strongest in 8 of 10 crystals (whose spectra we took from memory), and no efficiency was set against a measured one."}, "notes": ["Strongest means of largest area. Widths aren't calculated, and a narrow line may stand taller.", "Only a few kinds of bond are examined in naming a mode's motion, so it may also stretch others.", "Stability away from Γ wasn't calculated.", "The remaining notes are on the crystal's structure and ground state.", "The gap in r²SCAN is typically 20 to 30% too narrow, by our tests."], "structure": {"cell": {"a": 11.854, "c": 6.572}, "sites": [["Ga", "3a", 0, 0, 0], ["Ga", "9b", 0.0283, 0.7707, 0.0593], ["B", "9b", 0.1832, 0.0448, 0.3174], ["B", "9b", 0.1953, 0.725, 0.3241], ["O", "9b", 0.0538, 0.1528, 0.1888], ["O", "9b", 0.0717, 0.6842, 0.2629], ["O", "9b", 0.1542, 0.1201, 0.8558], ["O", "9b", 0.1614, 0.0337, 0.5264], ["O", "9b", 0.1779, 0.7968, 0.9006]], "relaxed_in": "r²SCAN", "starting_structure": "a guess, made by putting other elements into another crystal's structure, and relaxing or resizing it with learned potentials"}, "values": {"lines_allowed_by_symmetry": 48, "strongest_line_cm-1": 349, "strongest_line_percent_of_area": 19, "strongest_line_efficiency_1e-9_per_cm_per_sr": 14, "total_efficiency_1e-9_per_cm_per_sr": 76, "lines": [{"frequency_cm-1": 144, "symmetry": "E", "area_percent_of_strongest": 19, "kinetic_energy_and_motion": "Ga 62%, O 31%"}, {"frequency_cm-1": 150, "symmetry": "A", "area_percent_of_strongest": 6, "kinetic_energy_and_motion": "O 74%, B 19%; shifts B₂O₅ groups"}, {"frequency_cm-1": 156, "symmetry": "A", "area_percent_of_strongest": 13, "kinetic_energy_and_motion": "Ga 84%"}, {"frequency_cm-1": 169, "symmetry": "E", "area_percent_of_strongest": 6, "kinetic_energy_and_motion": "O 57%, Ga 34%"}, {"frequency_cm-1": 177, "symmetry": "A", "area_percent_of_strongest": 7, "kinetic_energy_and_motion": "Ga 88%"}, {"frequency_cm-1": 211, "symmetry": "E", "area_percent_of_strongest": 15, "kinetic_energy_and_motion": "O 76%"}, {"frequency_cm-1": 223, "symmetry": "A", "area_percent_of_strongest": 63, "kinetic_energy_and_motion": "O 83%"}, {"frequency_cm-1": 238, "symmetry": "E", "area_percent_of_strongest": 6, "kinetic_energy_and_motion": "Ga 63%, O 33%"}, {"frequency_cm-1": 242, "symmetry": "A", "area_percent_of_strongest": 3, "kinetic_energy_and_motion": "Ga 47%, O 46%"}, {"frequency_cm-1": 256, "symmetry": "E", "area_percent_of_strongest": 7, "kinetic_energy_and_motion": "O 61%, Ga 35%"}, {"frequency_cm-1": 278, "symmetry": "E", "area_percent_of_strongest": 12, "kinetic_energy_and_motion": "O 71%, Ga 22%"}, {"frequency_cm-1": 281, "symmetry": "A", "area_percent_of_strongest": 37, "kinetic_energy_and_motion": "O 71%, Ga 28%; bends B₂O₅ groups"}, {"frequency_cm-1": 286, "symmetry": "A", "area_percent_of_strongest": 7, "kinetic_energy_and_motion": "O 70%, Ga 22%"}, {"frequency_cm-1": 307, "symmetry": "E", "area_percent_of_strongest": 21, "kinetic_energy_and_motion": "O 57%, Ga 33%"}, {"frequency_cm-1": 320, "symmetry": "A", "area_percent_of_strongest": 16, "kinetic_energy_and_motion": "O 74%, Ga 21%"}, {"frequency_cm-1": 328, "symmetry": "E", "area_percent_of_strongest": 12, "kinetic_energy_and_motion": "O 64%, Ga 25%"}, {"frequency_cm-1": 349, "symmetry": "A", "area_percent_of_strongest": 100, "kinetic_energy_and_motion": "O 72%, B 21%; shifts B₂O₅ groups"}, {"frequency_cm-1": 359, "symmetry": "E", "area_percent_of_strongest": 23, "kinetic_energy_and_motion": "O 63%, Ga 30%; stretches Ga–O"}, {"frequency_cm-1": 383, "symmetry": "A", "area_percent_of_strongest": 11, "kinetic_energy_and_motion": "O 68%, Ga 17%, B 16%; stretches Ga–O"}, {"frequency_cm-1": 384, "symmetry": "E", "area_percent_of_strongest": 3, "kinetic_energy_and_motion": "O 88%; bends B₂O₅ groups"}, {"frequency_cm-1": 402, "symmetry": "E", "area_percent_of_strongest": 4, "kinetic_energy_and_motion": "O 81%"}, {"frequency_cm-1": 449, "symmetry": "A", "area_percent_of_strongest": 2, "kinetic_energy_and_motion": "O 90%; stretches Ga–O"}, {"frequency_cm-1": 490, "symmetry": "E", "area_percent_of_strongest": 7, "kinetic_energy_and_motion": "O 75%, B 16%; stretches Ga–O"}, {"frequency_cm-1": 493, "symmetry": "A", "area_percent_of_strongest": 13, "kinetic_energy_and_motion": "O 78%, B 18%; stretches Ga–O"}, {"frequency_cm-1": 526, "symmetry": "A", "area_percent_of_strongest": 3, "kinetic_energy_and_motion": "O 87%; bends B₂O₅ groups"}, {"frequency_cm-1": 537, "symmetry": "E", "area_percent_of_strongest": 4, "kinetic_energy_and_motion": "O 84%; bends B₂O₅ groups"}, {"frequency_cm-1": 584, "symmetry": "A", "area_percent_of_strongest": 9, "kinetic_energy_and_motion": "O 82%; bends B₂O₅ groups"}, {"frequency_cm-1": 586, "symmetry": "E", "area_percent_of_strongest": 2, "kinetic_energy_and_motion": "O 78%, B 21%; bends B₂O₅ groups"}, {"frequency_cm-1": 654, "symmetry": "A", "area_percent_of_strongest": 8, "kinetic_energy_and_motion": "B 67%, O 33%; bends B₂O₅ groups"}, {"frequency_cm-1": 659, "symmetry": "E", "area_percent_of_strongest": 7, "kinetic_energy_and_motion": "O 52%, B 47%; bends B₂O₅ groups"}, {"frequency_cm-1": 669, "symmetry": "E", "area_percent_of_strongest": 4, "kinetic_energy_and_motion": "O 54%, B 45%; bends B₂O₅ groups"}, {"frequency_cm-1": 679, "symmetry": "A", "area_percent_of_strongest": 2, "kinetic_energy_and_motion": "O 79%, B 18%; bends B₂O₅ groups"}, {"frequency_cm-1": 705, "symmetry": "E", "area_percent_of_strongest": 14, "kinetic_energy_and_motion": "O 52%, B 48%; bends B₂O₅ groups"}, {"frequency_cm-1": 726, "symmetry": "A", "area_percent_of_strongest": 23, "kinetic_energy_and_motion": "O 70%, B 29%; bends B₂O₅ groups"}, {"frequency_cm-1": 728, "symmetry": "E", "area_percent_of_strongest": 6, "kinetic_energy_and_motion": "O 78%, B 21%; bends B₂O₅ groups"}, {"frequency_cm-1": 740, "symmetry": "A", "area_percent_of_strongest": 10, "kinetic_energy_and_motion": "O 57%, B 43%; bends B₂O₅ groups"}, {"frequency_cm-1": 887, "symmetry": "E", "area_percent_of_strongest": 1, "kinetic_energy_and_motion": "O 90%; stretches B–O symmetrically"}, {"frequency_cm-1": 889, "symmetry": "A", "area_percent_of_strongest": 3, "kinetic_energy_and_motion": "O 89%; stretches B–O symmetrically"}, {"frequency_cm-1": 996, "symmetry": "A", "area_percent_of_strongest": "<1", "kinetic_energy_and_motion": "O 91%; stretches B–O symmetrically"}, {"frequency_cm-1": 1023, "symmetry": "E", "area_percent_of_strongest": 3, "kinetic_energy_and_motion": "O 95%; stretches B–O symmetrically"}, {"frequency_cm-1": 1217, "symmetry": "A", "area_percent_of_strongest": 2, "kinetic_energy_and_motion": "B 67%, O 33%; stretches B–O antisymmetrically"}, {"frequency_cm-1": 1218, "symmetry": "E", "area_percent_of_strongest": 6, "kinetic_energy_and_motion": "B 60%, O 40%; stretches B–O"}, {"frequency_cm-1": 1231, "symmetry": "A", "area_percent_of_strongest": 1, "kinetic_energy_and_motion": "B 68%, O 32%; stretches B–O antisymmetrically"}, {"frequency_cm-1": 1248, "symmetry": "E", "area_percent_of_strongest": 3, "kinetic_energy_and_motion": "B 74%, O 25%; stretches B–O antisymmetrically"}, {"frequency_cm-1": 1322, "symmetry": "E", "area_percent_of_strongest": 2, "kinetic_energy_and_motion": "B 76%, O 23%; stretches B–O"}, {"frequency_cm-1": 1341, "symmetry": "E", "area_percent_of_strongest": "<1", "kinetic_energy_and_motion": "B 70%, O 30%; stretches B–O antisymmetrically"}, {"frequency_cm-1": 1356, "symmetry": "A", "area_percent_of_strongest": 1, "kinetic_energy_and_motion": "B 74%, O 26%; stretches B–O"}, {"frequency_cm-1": 1393, "symmetry": "A", "area_percent_of_strongest": 2, "kinetic_energy_and_motion": "B 70%, O 30%; stretches B–O"}], "optical_modes_by_where_symmetry_allows_them": {"Raman and infrared": "24A + 24E"}, "mean_electronic_permittivity": 2.78}, "ground_state": {"method": "r²SCAN", "program": "dft", "energy_above_hull_meV_per_atom": 29, "magnetic_order": "none"}, "notes_on_the_results": {"notes": ["In the vibration at 349 cm⁻¹, with the largest move of an atom taken as 0.1 Å, the first-order changes of length include −0.07 to +0.08 Å for Ga–O (1.91 to 2.02 Å long, and changing most at 2.00).", "For the three strongest lines, the sites with at least 15% of the kinetic energy are: O4 (29%) and O5 (18%) in the A line at 349 cm⁻¹; O4 (52%) and O2 (27%) in the A line at 223 cm⁻¹; O3 (43%) and Ga2 (24%) in the A line at 281 cm⁻¹. An element's sites are numbered in the structure's order.", "Polar modes are given at their transverse frequencies, with only the Raman area that is scattered within about 15 cm⁻¹ of those. Their longitudinal and oblique waves scatter at other frequencies, up to 1462 cm⁻¹, and are left out of the lines, the total and the shares."]}, "run_times": {"this_property": ["r²SCAN DFPT Γ-point phonons, permittivity and Born charges with their ground state (25 atoms, 32 k-points, further k-points of its own for the field's response): 28 s on 16 vCPUs (AMD EPYC).", "r²SCAN DFPT Raman tensors and χ⁽²⁾ with their ground state (25 atoms, 3×3×3 k-mesh, further k-points of its own for the field's response): 58 s on 16 vCPUs (Intel Xeon).", "Together these used 23 vCPU-minutes."]}}